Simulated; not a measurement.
{"material": "amorphous Si₅₁Al₄₄Ti₅ oxide", "family": "silicate, aluminate and oxynitride glasses", "design": {"Al": 44, "Mg": 0, "Sr": 0, "La": 0, "Y": 0, "Sc": 0, "Ta": 0, "Ti": 5, "nitrogen": 0}, "nominal_atomic_percent": {"Si": 18.34, "Al": 15.83, "Ti": 1.8, "O": 64.03}, "method": "One small cell of this glass, which a learned potential quenched from the melt. r²SCAN in the DFT code relaxed the atoms without spin, in a cell whose volume the potential had set, and HSE06 was run on the result. A gap lies between a cell's highest filled and lowest empty levels at Γ, so tail and defect states count. The formation energy is from the elements' crystals and O₂ and N₂ molecules, with no correction. The quench is many orders of magnitude faster than any real melt's, and the glass has no hydrogen or pores, so a deposited film may be denser or lighter. This composition may crystallise or unmix when it is really melted.", "check_against_measurements": "None of these values has been checked against measurements.", "atoms_in_the_cell": {"Al": 12, "O": 50, "Si": 14, "Ti": 2}, "shows_crystalline_order": false, "formation_energy_ev_per_atom": -2.973, "r2scan_gap_ev": 2.755, "hse06_gap_ev": 4.161, "relaxation": {"converged": true, "steps": 8, "energy_change_ev": -0.115, "largest_force_left_ev_per_angstrom": 0.019}, "structure_from_the_learned_potential": {"cubic_cell_side_angstrom": 10.235, "positions_angstrom": {"Al": [[7.982, 7.585, 5.765], [5.681, 3.886, 4.76], [3.535, 2.359, 9.523], [8.874, 1.548, 2.041], [4.695, 1.085, 3.405], [4.972, 1.78, 6.452], [8.775, 9.597, 10.105], [8.024, 1.799, 5.568], [9.464, 5.018, 9.511], [7.267, 9.79, 7.361], [1.388, 0.995, 3.257], [8.779, 4.644, 4.519]], "O": [[3.779, 6.426, 0.001], [1.163, 7.442, 7.363], [1.343, 1.946, 4.681], [2.989, 6.457, 5.328], [4.269, 3.798, 10.056], [10.189, 7.321, 2.301], [6.004, 0.044, 2.921], [8.323, 5.962, 5.458], [3.806, 5.101, 7.843], [0.905, 7.779, 4.839], [8.319, 5.848, 0.771], [8.951, 8.482, 6.972], [1.736, 3.92, 6.453], [9.663, 4.883, 3.048], [8.626, 8.342, 4.123], [0.484, 1.857, 7.285], [0.421, 1.776, 1.826], [8.27, 1.317, 7.354], [3.796, 8.765, 1.223], [5.332, 5.555, 4.56], [3.099, 0.756, 2.583], [9.407, 3.219, 5.504], [6.466, 2.643, 5.847], [9.341, 6.205, 8.321], [8.537, 10.097, 1.597], [0.397, 5.207, 0.563], [6.092, 5.578, 9.413], [0.545, 9.743, 3.284], [7.662, 2.635, 1.477], [3.737, 2.431, 7.723], [1.722, 10.208, 0.516], [4.177, 3.442, 5.623], [5.953, 7.236, 1.255], [4.405, 0.737, 5.087], [5.325, 2.744, 3.163], [9.767, 1.032, 9.653], [3.111, 8.8, 6.371], [9.163, 3.437, 8.88], [1.808, 2.441, 9.8], [6.462, 8.246, 6.493], [8.524, 1.405, 3.761], [4.136, 0.978, 0.145], [6.108, 4.729, 1.639], [9.977, 8.51, 9.455], [4.834, 8.189, 4.395], [7.301, 3.95, 3.813], [3.738, 6.589, 2.689], [7.447, 9.612, 9.071], [7.405, 0.073, 5.411], [5.54, 0.29, 7.253]], "Si": [[6.665, 5.89, 0.683], [0.728, 2.733, 5.927], [0.005, 8.287, 3.621], [3.295, 3.86, 6.91], [9.799, 5.828, 1.775], [9.92, 7.679, 8.068], [3.269, 0.009, 1.05], [6.638, 3.435, 2.392], [4.238, 6.668, 4.256], [4.456, 5.218, 9.365], [2.034, 7.617, 6.01], [0.933, 1.355, 0.288], [4.294, 7.249, 1.315], [9.429, 1.988, 8.273]], "Ti": [[4.845, 9.214, 5.944], [7.616, 9.955, 3.569]]}}, "structure_relaxed_by_dft": {"cubic_cell_side_angstrom": 10.235, "positions_angstrom": {"Al": [[7.978, 7.605, 5.811], [5.686, 3.894, 4.774], [3.558, 2.31, 9.514], [8.878, 1.545, 2.043], [4.71, 1.091, 3.382], [4.966, 1.793, 6.444], [8.756, 9.587, 10.124], [8.006, 1.808, 5.547], [9.497, 5.016, 9.478], [7.212, 9.797, 7.437], [1.391, 0.987, 3.237], [8.776, 4.686, 4.523]], "O": [[3.768, 6.355, 0.039], [1.194, 7.463, 7.385], [1.362, 1.968, 4.651], [3.001, 6.474, 5.348], [4.303, 3.743, 10.051], [10.172, 7.335, 2.297], [6.01, 0.056, 2.873], [8.316, 5.981, 5.488], [3.812, 5.077, 7.865], [0.882, 7.744, 4.849], [8.317, 5.894, 0.731], [8.963, 8.49, 6.999], [1.734, 3.923, 6.466], [9.627, 4.906, 3.031], [8.614, 8.36, 4.143], [0.49, 1.839, 7.242], [0.421, 1.779, 1.81], [8.277, 1.294, 7.325], [3.761, 8.722, 1.239], [5.348, 5.565, 4.567], [3.108, 0.744, 2.561], [9.419, 3.241, 5.495], [6.462, 2.66, 5.861], [9.367, 6.204, 8.292], [8.557, 10.104, 1.603], [0.395, 5.213, 0.558], [6.084, 5.574, 9.42], [0.563, 9.735, 3.312], [7.687, 2.651, 1.485], [3.729, 2.426, 7.717], [1.699, 10.187, 0.534], [4.174, 3.445, 5.627], [5.937, 7.237, 1.249], [4.413, 0.758, 5.065], [5.342, 2.754, 3.158], [9.774, 1.034, 9.63], [3.108, 8.822, 6.342], [9.188, 3.43, 8.847], [1.827, 2.419, 9.795], [6.463, 8.296, 6.528], [8.535, 1.406, 3.767], [4.134, 0.904, 0.112], [6.138, 4.744, 1.651], [9.95, 8.499, 9.473], [4.864, 8.172, 4.427], [7.304, 3.949, 3.84], [3.74, 6.572, 2.713], [7.406, 9.635, 9.133], [7.325, 0.102, 5.345], [5.532, 0.312, 7.244]], "Si": [[6.669, 5.905, 0.673], [0.735, 2.743, 5.908], [10.219, 8.282, 3.631], [3.294, 3.86, 6.915], [9.784, 5.849, 1.757], [9.938, 7.69, 8.076], [3.25, 10.199, 1.03], [6.667, 3.448, 2.406], [4.245, 6.665, 4.273], [4.468, 5.175, 9.386], [2.026, 7.627, 6.011], [0.931, 1.347, 0.271], [4.285, 7.208, 1.327], [9.438, 1.978, 8.241]], "Ti": [[4.836, 9.242, 5.927], [7.597, 9.959, 3.579]]}}, "run_times": ["a learned potential's quench at 7 K/ps in LAMMPS, 4 melts to a run, 4 runs (398 to 403 atoms): 3,214 to 5,199 s each on 4 vCPUs (AMD EPYC).", "a learned potential's quench of 6 small cells in LAMMPS (78 atoms): 194 s on 4 vCPUs (AMD EPYC).", "r²SCAN relaxation, 6 runs (78 to 83 atoms): 30 to 86 s each on 16 vCPUs (Intel Xeon).", "r²SCAN single point, 6 runs (78 to 83 atoms): 7 to 13 s each on 16 vCPUs (Intel Xeon).", "HSE06 single point, 6 runs (78 to 83 atoms): 20 to 48 s each on 16 vCPUs (Intel Xeon)."]}